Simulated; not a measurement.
{"formula": "Nb2Ru5B2Sb", "space_group": "P4/mbm", "property": "Bader charges", "method": {"name": "r²SCAN, with Bader's analysis of the density", "program": "our DFT code", "known_error": "In our tests on over 100 crystals, our DFT code's and VASP's mean charges of an element differed by 0.01 e in the median, and by about 0.3 e at most, in perchlorates, where our DFT code's match a calculation with all the electrons."}, "notes": ["Sites are numbered by element in the order of the structure's list, and are given only where an element's atoms differ by 0.05 e or more.", "A Bader charge is not an oxidation state: in a salt it's usually smaller, and in an alloy it also counts how the atoms share the space.", "Our own script averages the atoms' charges, and gives any maximum of the density on a bond between two like atoms of a non-metal or metalloid to those atoms.", "Electrons between the atoms, as in an electride, count as an atom's unless the density has a maximum there.", "The values leave out spin–orbit coupling."], "structure": {"cell": {"a": 9.452, "c": 2.986}, "sites": [["Nb", "4g", 0.1756, 0.6756, 0], ["Ru", "2c", 0, 0.5, 0.5], ["Ru", "8j", 0.0703, 0.2199, 0.5], ["B", "4g", 0.3788, 0.8788, 0], ["Sb", "2a", 0, 0, 0]], "relaxed_in": "r²SCAN", "starting_structure": "a guess, made by putting other elements into another crystal's structure, and relaxing or resizing it with learned potentials"}, "values": {"mean_charges_e": {"Nb": 1.34, "Ru": -0.51, "B": -0.25, "Sb": 0.39}, "charges_of_unlike_sites_e": {"Ru1": -0.41, "Ru2": -0.54}, "mean_basin_volumes_Å3": {"Nb": 13.2, "Ru": 15.4, "B": 7.2, "Sb": 15.5}}, "ground_state": {"method": "r²SCAN", "program": "our DFT code", "energy_above_hull_meV_per_atom": 0, "magnetic_order": "none"}, "run_times": {"this_property": ["Our DFT code, r²SCAN single point with Bader charges (20 atoms, 324 k-points): 21 s on 16 vCPUs (AMD EPYC)."]}}